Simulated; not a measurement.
{"reaction": "Hf(N(CH3)2)4 + H2O2 → Hf(N(CH3)2)3(OOH) + HN(CH3)2", "what": "Protolysis in the gas: the OOH of H2O2 takes the place of N(CH3)2 on Hf, and that leaves with its H.", "about": "One reaction of two uncharged molecules in the gas. The first is a precursor for atomic layer or chemical vapour deposition, a fragment of one or the product of its earlier exchanges, and the other a co-reactant, etchant, by-product or radical that it may meet. Such reactions run where doses overlap, and are only analogues of those on a surface. The reaction was listed by rule, so the same pair may react faster in another way, and its molecules may never have been made. Each is taken as a monomer, though some, such as BH3 and many of Al's, dimerise. Formulas show which atoms are joined, and no multiple bonds.", "method": {"program": "PySCF 2.15.1, in Gaussian basis sets with density fitting. Elements beyond Kr have scalar-relativistic core potentials, and lighter ones no relativity.", "search": "The learned potential OrbMol-v2 searched each molecule's shapes, conformers and spins. It sought the path from random guesses with the bonds half made, and by drawing the free molecules together, and followed each saddle down on both sides. Isomers of one complex are taken to interconvert freely.", "structures": "The lowest few forms of each molecule and the lowest path's saddles were relaxed in ωB97X-D3(BJ), in def2-TZVP with def2-SVP on C and H. So were that path's intermediates, and the reactants' complex and the deepest one where the potential binds them by over 34 kJ/mol, in one whole spin. That functional also gave the harmonic vibrations (by finite differences), the dipoles, the Mayer bond orders and the Hirshfeld charges, whose free atoms are spherical, spin-restricted Hartree–Fock ones.", "energies": "Single points on those structures in def2-TZVPD, with no counterpoise correction. ωB97M-V is the main method, and each molecule has the spin that is lowest in it. Open shells are unrestricted, and so is a singlet saddle, pair's complex or molecule with a partly filled d shell, where ωB97X-D3(BJ) finds that lower. Those states were tested for stability only in that functional, from which the others start. The d⁰ molecules of Cr, Ru and Os were tested too, unless a doubt says otherwise, but are taken as open shells only where all four functionals prefer that by 8 kJ/mol or more, since exact exchange favours it. Other singlet molecules are restricted and untested. r²SCAN has no exact exchange, and usually puts barriers too low. Spin–orbit coupling is left out, but for the levels of free O, OH and halogen atoms, which are from separate first-order PBE0 runs in our DFT code.", "thermal_terms": "Ideal gases at 1 bar, of rigid rotors with unscaled harmonic vibrations, each in one conformer. The entropy of modes under about 100 cm⁻¹ is damped by Grimme's formula. All the methods share these terms.", "rates": "Transition-state theory from the free reactants over each saddle, with Eckart's tunnelling. That is in series with their meeting, as hard spheres 5 Å across, and with the products' parting, by detailed balance with such a meeting (or for a single product, with its falling apart at kT/h). They're forward rates, in the limit of high pressure, with any complex in a steady state. An error of 10 kJ/mol changes one eightfold at 300 °C. The shared entropies' error can be tenfold too, and isn't in the spread."}, "known_errors": ["Against measurements on small molecules, ωB97M-V missed three of our five marks. Its reaction enthalpies are off by 7 kJ/mol on average (8%) in 27 cases with no transition metal, which passed, and by 20 (24%) in 14 with one, which missed. Its 16 rates of abstraction are off threefold on average, which passed. Its 12 other rates are off twentyfold, and their changes between like cases by 106%, which missed. The worst are its only two of transition metals: Ti(NMe2)4 with NH3 is ten million times too slow, for no known reason, and Fe(CO)4 with H2, which changes spin, 20,000 times too fast. Its 20 activation energies are off by 7 kJ/mol (42%), which missed. In that order CCSD(T), which lacks that Ti case, is off by 6%, 16%, elevenfold, eightfold and 21%. Four more cases have no calculated rate. Nearly all the rates are of silanes and germanes, and none is of Mo, W, Ru, Rh or Ir, nor of an exchange between centres, a silylation, an addition to an oxo or a transfer of O.", "In 47 random cases with a rate, most of them small, a separate search from other random starts gave one over ten times higher in 1 (2%), by 300,000 times, and over ten times lower in 2.", "DFT refines only the potential's lowest saddle for a stage, unless that fails. "], "molecules": {"Hf(N(CH3)2)4": {"spin": "singlet", "reacting_bonds": ["Hf–N 2.05 Å, order 1.04"], "charges_e": ["Hf +0.70"], "dipole_D": 0.01, "symmetry_number": 2}, "H2O2": {"spin": "singlet", "reacting_bonds": ["H–O 0.97 Å, order 0.98"], "dipole_D": 1.85, "symmetry_number": 2}, "Hf(N(CH3)2)3(OOH)": {"spin": "singlet", "reacting_bonds": ["Hf–O 2.06 Å, order 0.82; summed over that group's 2 donor atoms, 1.12"], "charges_e": ["Hf +0.69"], "dipole_D": 1.88, "symmetry_number": 1}, "HN(CH3)2": {"spin": "singlet", "reacting_bonds": ["H–N 1.01 Å, order 0.98"], "dipole_D": 1.07, "symmetry_number": 1}}, "reaction_enthalpy_at_298_K_kJ_mol": {"ωB97M-V": -80.7, "PW6B95-D3(BJ)": -79.6, "PBE0-D3(BJ)": -73.6, "r²SCAN-D4": -85.4, "range": "11.8 kJ/mol, 15% of their mean size", "signs": "agree"}, "of_which_zero_point_kJ_mol": 7.1, "reaction_entropy_at_298_K_J_mol_K": 2.5, "ωB97M-V_reaction_free_energy_at_1_bar_kJ_mol": {"100 °C": -82.2, "200 °C": -83.3, "300 °C": -84.6, "400 °C": -85.9}, "paths": [{"whole_spin": "singlet", "tries": 224, "path": "The lowest found. A lower one may exist.", "stages": [{"saddle_between": "the reactants' complex and the products' complex, by descents on the potential, whose saddle is like this one", "imaginary_mode_cm-1": "705i", "enthalpy_over_the_free_reactants_at_298_K_kJ_mol": {"ωB97M-V": -57.6, "PW6B95-D3(BJ)": -51.3, "PBE0-D3(BJ)": -56.4, "r²SCAN-D4": -67.3, "range": "16.0 kJ/mol, 28% of their mean size", "signs": "agree"}, "of_which_zero_point_kJ_mol": -0.6, "entropy_at_298_K_J_mol_K": -185.7, "parting": ["Hf–N 2.21 Å, order 0.65", "H–O 1.21 Å, order 0.55"], "forming": ["Hf–O 2.34 Å, order 0.38; summed over that group's 2 donor atoms, 0.42", "H–N 1.29 Å, order 0.44"], "charge_on_the_first_reactants_atoms_e": 0.1, "structure_Å": "Hf 0.00 0.00 0.00; C -2.48 -1.68 -0.32; H -3.06 -2.14 0.51; H -2.76 -2.21 -1.25; H -2.82 -0.64 -0.43; N -1.05 -1.74 -0.06; C -0.56 -3.09 0.10; H -0.71 -3.70 -0.81; H 0.52 -3.08 0.32; H -1.07 -3.62 0.93; C -1.84 1.19 2.28; H -2.45 2.04 2.65; H -1.22 0.83 3.11; H -2.53 0.39 1.99; N -1.03 1.59 1.13; C -0.09 2.65 1.46; H -0.61 3.58 1.75; H 0.58 2.35 2.29; H 0.54 2.89 0.59; C 0.91 -1.16 2.68; H 1.03 -0.52 3.58; H 1.48 -2.09 2.86; H -0.16 -1.43 2.61; N 1.35 -0.49 1.47; C 2.76 -0.15 1.54; H 3.39 -1.06 1.67; H 2.99 0.53 2.38; H 3.08 0.34 0.61; C 1.83 1.54 -2.07; H 1.72 1.54 -3.18; H 2.90 1.75 -1.86; H 1.25 2.39 -1.68; N 1.40 0.30 -1.48; C 2.15 -0.85 -1.95; H 3.23 -0.76 -1.71; H 1.79 -1.77 -1.47; H 2.06 -0.99 -3.04; O -2.34 2.02 -0.92; H -1.81 1.96 0.16; O -1.37 1.13 -1.52; H -1.01 1.63 -2.26"}], "lowest_complexes_found": [{"what": "the products' complex", "enthalpy_over_the_free_reactants_at_298_K_kJ_mol": {"ωB97M-V": -159.8, "PW6B95-D3(BJ)": -152.6, "PBE0-D3(BJ)": -142.1, "r²SCAN-D4": -156.1, "range": "17.7 kJ/mol, 12% of their mean size", "signs": "agree"}, "entropy_at_298_K_J_mol_K": -190.6, "parting": ["Hf–N 2.47 Å, order 0.30", "H–O 2.91 Å, order 0.00"], "forming": ["Hf–O 2.08 Å, order 0.77; summed over that group's 2 donor atoms, 1.10", "H–N 1.02 Å, order 0.94"], "charge_on_the_first_reactants_atoms_e": 0.07}, {"what": "the reactants' complex", "enthalpy_over_the_free_reactants_at_298_K_kJ_mol": {"ωB97M-V": -51.7, "PW6B95-D3(BJ)": -45.2, "PBE0-D3(BJ)": -48.9, "r²SCAN-D4": -55.3, "range": "10.1 kJ/mol, 20% of their mean size", "signs": "agree"}, "entropy_at_298_K_J_mol_K": -170.7, "parting": ["Hf–N 2.13 Å, order 0.80", "H–O 1.02 Å, order 0.85"], "forming": ["Hf–O 2.51 Å, order 0.26; summed over that group's 2 donor atoms, 0.33", "H–N 1.71 Å, order 0.12"], "charge_on_the_first_reactants_atoms_e": -0.01}]}], "rates": {"°C": [100, 200, 300, 400], "log10_rate_constant_cm3_per_molecule_and_s": {"ωB97M-V": [-9.4, -9.7, -10.4, -11.0], "PW6B95-D3(BJ)": [-9.5, -10.2, -10.9, -11.4], "PBE0-D3(BJ)": [-9.4, -9.8, -10.5, -11.1], "r²SCAN-D4": [-9.4, -9.4, -9.7, -10.2], "range": [0.1, 0.8, 1.2, 1.2]}, "ωB97M-V_log10_chance_per_collision": [0.0, -0.4, -1.1, -1.7], "ωB97M-V_limited_at_300_°C_by": "a saddle", "ωB97M-V_tunnelling_factor_at_the_highest_saddle": [1.0, 1.0, 1.0, 1.0]}, "doubts": ["Some of these results are doubtful; see the notes after them."], "notes_on_the_results": {"doubts": ["On the potential the singlet saddle's descent towards the products stops in a strained form, about 23 kJ/mol over them. The way between the two wasn't sought, so the barrier may be higher.", "Its highest saddle lies below the free reactants in electronic energy, where transition-state theory overstates the rate. No barrier was sought on the way into the complex before it."]}, "run_times": ["search over shapes, conformers and spins, with the learned potential OrbMol-v2, 2 runs (31 to 37 atoms): 101 to 169 s each on 16 vCPUs (AMD EPYC, Intel Xeon).", "ωB97X-D3(BJ) relaxations and vibrations, and single points in four functionals, in PySCF, 2 runs (31 to 37 atoms): 4,979 to 5,200 s each on 16 vCPUs (Intel Xeon).", "search over shapes, conformers and spins, with the learned potential OrbMol-v2, 2 runs (4 to 10 atoms): 14 to 25 s each on 4 vCPUs (AMD EPYC).", "ωB97X-D3(BJ) relaxations and vibrations, and single points in four functionals, in PySCF, 2 runs (4 to 10 atoms): 23 to 95 s each on 4 vCPUs (AMD EPYC).", "search for a reaction's path, with the learned potential OrbMol-v2, 2 runs (41 atoms): 2,182 to 3,354 s each on 16 vCPUs (AMD EPYC, Intel Xeon).", "ωB97X-D3(BJ) saddle search and vibrations, and single points in four functionals, in PySCF (41 atoms): 4,400 s on 32 vCPUs (AMD EPYC).", "ωB97X-D3(BJ) relaxation of a complex, its vibrations, and single points in four functionals, in PySCF, 2 runs (41 atoms): 6,187 to 9,838 s each on 32 vCPUs (AMD EPYC)."]}